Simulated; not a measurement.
{"formula": "EuNb6Cl18", "space_group": "R-3", "property": "magnetic ground state among collinear orders", "method": {"name": "r²SCAN+rVV10", "program": "dft", "known_error": "On compounds whose moments are Eu's in our tests, it told rightly whether a magnet has a net moment or is an antiferromagnet in 40 of 65, gave a net moment to 25 of the 51 antiferromagnets, and gave moments to all 6 that have no magnetic order. Its competing phases and elements may have used any of our builds. Put on one zero, their energies agreed within 0.13 meV per atom in nine of ten, but about one magnetic run in fifty ended in another state."}, "notes": ["The moments are spins alone, and a site's is that within a sphere whose radius is about 0.4 of its atom's shortest bond.", "The polarisation is averaged over about 0.1 eV.", "r²SCAN can make the volume of a compound of divalent Eu 5% too small."], "caution": "Some of these results are doubtful; see the notes after them.", "structure": {"cell": {"a": 9.269, "c": 25.642}, "sites": [["Eu", "3a", 0, 0, 0], ["Nb", "18f", 0.0343, 0.2004, 0.5476], ["Cl", "18f", 0.0416, 0.2646, 0.9379], ["Cl", "18f", 0.0392, 0.2294, 0.3911], ["Cl", "18f", 0.0651, 0.247, 0.1668]], "relaxed_in": "r²SCAN+rVV10", "starting_structure": "a guess, made by putting other elements into another crystal's structure, and relaxing or resizing it with learned potentials"}, "values": {"magnetic_order": "ferrimagnetic", "kind_of_order_is_decided_in_this_method": false, "net_moment_μB_per_formula_unit": 0.39, "magnetisation_T": 0.007, "site_moments_μB": {"Eu": [6.53, -6.53], "Nb": 0.03}, "spin_polarisation_at_fermi_level_percent": 39, "list_of_orders": [{"order": "spins opposed in none of the Eu–Eu pairs at 9.27 Å and half at 10.08 Å", "energy_meV_per_magnetic_atom": -33}, {"order": "the ground state's order (spins opposed in 2/3 of the Eu–Eu pairs at 9.27 Å and 1/3 at 10.08 Å)", "energy_meV_per_magnetic_atom": -33}, {"order": "spins opposed in 2/3 of the Eu–Eu pairs at 9.27 Å and 2/3 at 10.08 Å", "energy_meV_per_magnetic_atom": -33}, {"order": "parallel spins", "energy_meV_per_magnetic_atom": 0}]}, "ground_state": {"method": "r²SCAN+rVV10", "program": "dft", "energy_above_hull_meV_per_atom": 33}, "notes_on_the_results": {"notes": ["By their coarse meshes of k-points, the list's energies can be several meV off.", "The magnetic order is undecided, since the lowest states are too close to rank with confidence. One of them has opposed spins and no net moment, and the values are for another. Spins are opposed in 2/3 of the Eu–Eu pairs at 9.27 Å and in 1/3 at 10.08 Å.", "No state is clearly lower than this one, of those found from 15 collinear starts. The list's distances and energies, per Eu, are from rougher runs with fewer k-points, on the structure relaxed from parallel spins. With the full k-points, and relaxed only where that promised a gain, this state lies 31 meV per Eu below parallel spins. Relaxing this order promised next to no gain, so its structure is the one to which the parallel start relaxed. The list leaves out further states, from +9.4 up.", "By our own fit to the orders' energies, the Eu–Eu pairs at 9.27 Å favour opposed spins, yet this order has 1/3 of them parallel. So a non-collinear order, which this search leaves out, is likely to be lower.", "The ground state's Fermi level lies less than 0.1 eV above a gap of about 0.4 eV, with 2 electrons between them for every 50 atoms, and about 0.2 eV below a gap of about 0.8 eV, with 4 holes between them for every 50 atoms. It isn't a half-metal: the minority spin has a gap of 0.12 eV, but the bands that touch have opposite spins. r²SCAN puts europium's filled 4f states too high, which often closes a gap, and then makes its magnetic order and spin polarisation unreliable. In that functional the crystal's electrons nearly fill whole bands, so the real one may well be a semiconductor.", "r²SCAN+rVV10 can choose the wrong magnetic order in a metal."]}}